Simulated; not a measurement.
{"series": "Adsorption of the hydrides of Si, P, S and Cl on Si(100)-(2×1), with one Cl on each dimer atom", "what_changes": "the element", "about": "These values are gathered from the members' own records, and the series may have further members that aren't given here. A pair of members is compared in the methods that have both. The methods disagree on it if two put it in opposite orders, each by more than any stated margin, and it's otherwise too close to tell if one is within that margin. Signs are counted likewise. A percentage is null where the mean size is within the margin. Agreement between methods doesn't show that they're right.", "quantities": [{"quantity": "adsorption energy, in eV", "methods_and_checks": ["Plane-wave PAW DFT, with one adsorbate in a periodic slab's cell. A learned potential proposed the poses, r²SCAN+rVV10 relaxed the best, and the other functionals took its lowest structure, which they relaxed again on metals and left as it was elsewhere, so another form may be lower in them. Each value is for the lowest structure found in which the adsorbate stays whole, counted from the clean slab and the free adsorbate, and is negative for binding. A member that reacted in every start, or in effect in its lowest structure, is missing. Reactions weren't searched for and no barrier was calculated, so a member with no remark on a lower product may be only metastable too. Members can also differ in their cell, as each one's coverage shows, and unlike surfaces in their slab's thickness and in how fully they're ended."], "members": [{"member": "SiH4", "note": "0.8 per nm²; no bond to the surface; its class is unchecked against measurements", "r²SCAN+rVV10": -0.13, "rev-vdW-DF2": -0.13, "RPBE-D3": -0.14, "HSE06-D3": -0.18, "ωB97M-V": -0.16}, {"member": "PH3", "note": "0.8 per nm²; no bond to the surface; its class is unchecked against measurements", "r²SCAN+rVV10": -0.15, "rev-vdW-DF2": -0.14, "RPBE-D3": -0.14, "HSE06-D3": -0.18, "ωB97M-V": -0.16}, {"member": "H2S", "note": "0.8 per nm²; no bond to the surface; its class is unchecked against measurements", "r²SCAN+rVV10": -0.17, "rev-vdW-DF2": -0.14, "RPBE-D3": -0.16, "HSE06-D3": -0.18, "ωB97M-V": -0.17}, {"member": "HCl", "note": "0.8 per nm²; no bond to the surface; its class is unchecked against measurements", "r²SCAN+rVV10": -0.16, "rev-vdW-DF2": -0.13, "RPBE-D3": -0.14, "HSE06-D3": -0.16, "ωB97M-V": -0.16}], "agreement": {"margin": 0.05, "all methods": {"on_each_member's_sign": {"agree": 4, "disagree": 0}, "on_each_pair's_order": {"agree": 0, "disagree": 0, "too_close_to_tell": 6}}, "rev-vdW-DF2 against r²SCAN+rVV10": {"on_each_member's_sign": {"agree": 4, "disagree": 0}, "on_each_pair's_order": {"agree": 0, "disagree": 0, "too_close_to_tell": 6}, "mean_difference": 0.0175, "mean_absolute_difference_as_percent_of_the_mean_size": 11.5, "mean_absolute_difference_in_changes_between_members_as_percent_of_their_mean_size": null}, "RPBE-D3 against r²SCAN+rVV10": {"on_each_member's_sign": {"agree": 4, "disagree": 0}, "on_each_pair's_order": {"agree": 0, "disagree": 0, "too_close_to_tell": 6}, "mean_difference": 0.0075, "mean_absolute_difference_as_percent_of_the_mean_size": 8.2, "mean_absolute_difference_in_changes_between_members_as_percent_of_their_mean_size": null}, "HSE06-D3 against r²SCAN+rVV10": {"on_each_member's_sign": {"agree": 4, "disagree": 0}, "on_each_pair's_order": {"agree": 0, "disagree": 0, "too_close_to_tell": 6}, "mean_difference": -0.0225, "mean_absolute_difference_as_percent_of_the_mean_size": 14.8, "mean_absolute_difference_in_changes_between_members_as_percent_of_their_mean_size": null}, "ωB97M-V against r²SCAN+rVV10": {"on_each_member's_sign": {"agree": 4, "disagree": 0}, "on_each_pair's_order": {"agree": 0, "disagree": 0, "too_close_to_tell": 6}, "mean_difference": -0.01, "mean_absolute_difference_as_percent_of_the_mean_size": 6.6, "mean_absolute_difference_in_changes_between_members_as_percent_of_their_mean_size": null}}}]}